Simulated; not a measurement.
{"material": "Cmcm LaRh(111) on F-43m InAs(110)", "family": "metals on semiconductors and insulators", "design": {"substrate": "InAs", "film": "LaRh", "fit": 1}, "method": "One abrupt interface between two stoichiometric slabs in vacuum, at 0 K, with the film strained to the substrate. Indices are on the axes of each space group's standard setting. Each crystal was relaxed beforehand in r²SCAN+rVV10 in VASP. The learned potential PET-MAD ranked its faces and endings, and with D3 chose the arrangement, and but for magnetic metals and some other magnets set the film's thinning and inner displacements and each slab's far face, which DFT holds as they are. r²SCAN+rVV10 in our DFT code (PAW, 480 eV, dipole correction) relaxed up to 6 Å on each side of the interface, and the same atoms of each slab alone, for up to three pairs of endings. The values are those of the pair with the highest work of separation less the cost of its two cuts, which is the potential's less what the bare slabs gain in DFT. Band edges are those of the unstrained bulk crystals in HSE06, plus any spin–orbit shift from r²SCAN in VASP, lined up by the atoms' potentials in each slab's middle, and followed to the interface along any field there.", "check_against_measurements": {"summary": "The barriers were compared with published measurements on 249 pairs, whatever face was measured and with a pair's two barriers related by its measured gap, and were 0.45 eV off for electrons and 0.53 for holes (root mean square), with the largest misses on wide gaps. Their differences between two substrates under one metal beat predicting none, though for electrons only narrowly without the gaps of over 5 eV, but those between two metals on one substrate didn't: they were 0.44 eV off against 0.38, though 70% of those measured at 0.2 eV or more had the right sign. The works were compared with those of 62 pairs, mostly from liquid drops on ceramics or glass and then raised by 28% (the median by which the solid metals' calculated surface energies exceed their liquids' measured surface tensions), and were 0.76 J/m² too high on average, most of all on nitrides, SiC and diamond, and their differences were worse than predicting none (1.04 against 0.54 J/m²). The dipole is unchecked. Where two metals' barriers were calculated to differ by 0.65 eV or more, the measured difference was typically a third of that, so a ranking of metals is the calculation's, and may not hold in real contacts. The 25 electron barriers that were calculated at 0.6 eV or less, with 1.5 eV or more for holes, were 0.5 eV too low on average. About a fifth of the library was added after this comparison: most of its magnets, ordered alloys and semimetals, every crystal of over 24 atoms, and those with Pr, Nd or a noble gas. Eleven electron barriers with those metals, seven of them Cr's, were then 0.77 eV off, or 0.43 without Cr on BN, which was 2.2 eV too low. Three more were stopped unfinished.", "properties": {"electron barrier": {"bar": "missed, with an error in a change of substrate of 0.63 eV, against a bar of 0.40 and 1.31 for predicting no change", "least_change_taken_as_resolved": "0.65 eV"}, "hole barrier": {"bar": "missed, with an error in a change of substrate of 0.80 eV, against a bar of 0.40 and 1.71 for predicting no change", "least_change_taken_as_resolved": "0.8 eV"}}, "failed": {"a barrier's change between two metals on one substrate": "an error of 0.44 eV, against a bar of 0.40 and 0.38 for predicting no change", "work of separation": "an error in a change of 1.04 J/m², against a bar of 0.45 and 0.54 for predicting no change"}}, "known_limit": "Against measurements of liquid metals on crystals with a gap, this method's works of separation did worse than predicting no change. They are those of ideal, clean faces, and can be many times the measured ones, above all on diamond, SiC and nitrides. Our DFT code often warns that a k-mesh, which is shifted off Γ, lacks the crystal's symmetry. For 107 bulk crystals with that warning, the HSE06 gaps were within 0.1 eV of VASP's. Its effect on the slabs is untested.", "warnings": ["Nothing tests how far the two crystals would react in time, or whether this interface could be grown. Other faces, endings or oxygen contents can give very different values."], "caution": "Some of these results are doubtful; see the notes after them.", "substrate": {"formula": "InAs", "space_group": "F-43m", "lattice_lengths_A": [6.088, 6.088, 6.088], "face": "(110)", "cells_in_the_ending": 1, "outer_planes_before_relaxing": "InAs, InAs at 2.2 Å", "on_the_relaxed_bare_face": "each element's outermost atom lies at a depth of 0.0 Å for As and 0.7 Å for In", "hse06_gap_eV": 0.29, "r2scan_rvv10_gap_without_spin_orbit_coupling_eV": 0.12, "spin_orbit_coupling_included": true, "bare_ionisation_energy_eV": 5.13, "bare_electron_affinity_eV": 4.84}, "film": {"formula": "LaRh", "space_group": "Cmcm", "lattice_lengths_A": [3.966, 11.513, 4.098], "face": "(111)", "cells_in_the_ending": 1, "outer_planes_before_relaxing": "LaRh, LaRh at 0.8 Å, LaRh at 2.8 Å", "on_the_relaxed_bare_face": "each element's outermost atom lies at a depth of 0.0 Å for La and 0.2 Å for Rh", "note": "The lattice lengths are the unstrained crystal's, and the bare levels the strained film's.", "bare_work_function_eV": 3.3}, "fit": "3 cells of LaRh(111) on 4 of InAs(110), with [11-2] along [1-1-2], in 104.8 Å² and 148 atoms; the film is strained by +2.7% and +0.6% in the plane and −1.6% along its normal", "values": {"electron_barrier_eV": -0.49, "hole_barrier_eV": 0.78, "work_of_separation_J_per_m2": 1.7, "shortest_distance_across_A": 2.55, "interface_dipole_eV": -1.04}, "standard_errors": {"electron_barrier_eV": 0.49, "hole_barrier_eV": 0.49, "interface_dipole_eV": 0.49}, "definitions": {"electron_barrier_eV": "The substrate's conduction edge less the Fermi level.", "hole_barrier_eV": "The Fermi level less the substrate's valence edge.", "work_of_separation_J_per_m2": "The energy to part the interface into two relaxed slabs, with the film still strained.", "shortest_distance_across_A": "The shortest distance between an atom of the substrate and one of the film.", "interface_dipole_eV": "How far joining raises the film's levels against the substrate's, from where a common vacuum level puts them.", "standard_errors": "Rough allowances for tied endings, a field in a slab, charge in r²SCAN's bands or a semimetal's gap on the k-mesh. They aren't statistical, and leave out the method's own error."}, "search": ["the learned potential PET-MAD, with D3's dispersion, relaxed 32 placings, and has a work of separation of 1.84 J/m² for this one", "InAs ends, before relaxing and in one cell of its face, in InAs, InAs at 2.2 Å", "LaRh ends, before relaxing and in one cell of its face, in LaRh, LaRh at 0.8 Å, LaRh at 2.8 Å"], "other_endings": [], "bonding": "shortest distance across 2.55 Å (Rh–As, the film's atom first); contacts within 1.17 times their covalent radii and 0.7 Å of both atoms' shortest: Rh–As 3.8 per nm² at 2.55–2.67 Å, Rh–In 5.7 per nm² at 2.66–3.16 Å, La–As 8.6 per nm² at 2.97–3.72 Å, La–In 5.7 per nm² at 3.25–3.70 Å", "structure": {"cell_A": [[4.305, 6.088, 0.0], [-12.914, 6.088, 0.0], [0.0, 0.0, 50.4]], "symbols": "In As In As In As In As In As In As In As In As In As In As In As In As In As In As In As In As In As In As In As In As In As In As In As In As In As In As In As In As In As In As In As In As In As In As In As In As In As In As In As In As In As In As In As In As Rh La La Rh Rh La La Rh Rh La La Rh Rh La La Rh Rh La La Rh Rh La La Rh Rh La La Rh Rh La La Rh Rh La La Rh Rh La La Rh Rh La La Rh Rh La La Rh Rh La La Rh Rh La La Rh Rh La La Rh", "substrate_atoms": 88, "positions_from_the_learned_potential_A": [[-8.61, 6.52, 8.43], [-6.45, 7.81, 7.7], [-6.45, 9.12, 10.01], [-8.6, 10.64, 10.13], [-8.61, 6.11, 12.28], [-6.45, 7.64, 12.22], [-6.46, 9.13, 14.4], [-8.61, 10.65, 14.4], [-8.61, 6.09, 16.55], [-6.46, 7.61, 16.55], [-6.46, 9.13, 18.71], [-8.61, 4.57, 18.71], [-8.61, 6.09, 20.86], [-6.46, 7.61, 20.86], [-6.46, 9.13, 23.01], [-8.61, 10.65, 23.01], [-8.5, 6.01, 25.22], [-6.44, 7.65, 25.21], [-6.38, 9.23, 27.31], [-8.59, 10.69, 27.23], [-9.07, 6.35, 29.72], [-6.49, 7.94, 29.58], [-4.3, 6.52, 8.43], [-2.15, 7.81, 7.7], [-2.14, 9.12, 10.01], [-8.6, 4.55, 10.13], [-4.3, 6.11, 12.28], [-2.15, 7.64, 12.22], [-2.15, 9.13, 14.4], [-8.61, 4.57, 14.4], [-4.3, 6.09, 16.55], [-2.15, 7.61, 16.55], [-6.46, 3.04, 18.71], [-4.3, 4.57, 18.71], [-4.3, 6.09, 20.86], [-2.15, 7.61, 20.86], [-2.15, 9.13, 23.01], [-8.61, 4.57, 23.01], [-4.36, 6.05, 25.17], [-2.26, 7.64, 25.21], [-2.19, 8.95, 27.49], [-8.54, 4.68, 27.59], [-4.54, 5.75, 29.62], [-2.1, 7.06, 29.6], [0.0, 0.43, 8.43], [-10.76, 7.81, 7.7], [-10.75, 9.12, 10.01], [0.01, 4.55, 10.13], [0.0, 0.02, 12.28], [-10.76, 7.64, 12.22], [2.15, 3.04, 14.4], [0.0, 4.57, 14.4], [-8.61, 12.18, 16.55], [-10.76, 7.61, 16.55], [2.15, 3.04, 18.71], [-8.61, 10.65, 18.71], [0.0, 0.0, 20.86], [-10.76, 7.61, 20.86], [2.15, 3.04, 23.01], [0.0, 4.57, 23.01], [-0.0, 0.05, 25.09], [-10.68, 7.51, 25.11], [2.17, 3.1, 27.07], [-0.04, 4.5, 26.97], [-0.01, 0.17, 29.24], [-11.14, 8.3, 29.5], [0.0, 6.52, 8.43], [-2.15, 1.72, 7.7], [-2.14, 3.03, 10.01], [-4.3, 4.55, 10.13], [0.0, 6.11, 12.28], [-2.15, 1.55, 12.22], [-2.15, 3.04, 14.4], [-4.3, 4.57, 14.4], [-0.0, 6.09, 16.55], [-2.15, 1.52, 16.55], [-2.15, 3.04, 18.71], [-0.0, 4.57, 18.71], [0.0, 6.09, 20.86], [-2.15, 1.52, 20.86], [-2.15, 3.04, 23.01], [-4.3, 4.57, 23.01], [-0.08, 6.21, 25.02], [-2.18, 1.52, 25.17], [-2.21, 3.05, 27.3], [-4.41, 4.48, 27.33], [0.35, 5.75, 29.16], [-2.26, 1.6, 29.6], [-5.91, 3.25, 42.46], [-4.86, 9.89, 42.7], [-0.66, 6.47, 42.06], [-3.45, 6.95, 41.87], [-5.27, 8.69, 40.21], [-2.43, 9.16, 39.89], [-3.9, 5.73, 39.44], [-1.03, 6.24, 39.26], [-2.64, 7.91, 37.49], [-5.51, 8.48, 37.36], [-6.96, 4.98, 36.74], [-4.09, 5.55, 36.61], [-5.81, 7.2, 34.98], [-2.83, 7.78, 34.55], [-5.88, 10.22, 34.08], [-7.14, 4.46, 33.95], [-3.04, 6.41, 31.94], [-6.08, 6.83, 32.3], [-3.35, 9.5, 31.01], [-6.03, 9.94, 31.13], [-0.17, 3.25, 42.46], [-3.43, 3.81, 42.7], [-12.14, 6.47, 42.06], [2.29, 6.95, 41.87], [-3.84, 2.6, 40.21], [-0.99, 3.08, 39.89], [1.84, 5.73, 39.44], [-12.51, 6.24, 39.26], [-1.21, 1.83, 37.49], [-4.08, 2.4, 37.36], [-1.22, 4.98, 36.74], [1.65, 5.55, 36.61], [0.12, 7.23, 34.86], [-1.42, 1.6, 34.56], [-4.18, 4.32, 34.28], [-1.42, 4.95, 33.91], [2.91, 6.35, 31.68], [-0.09, 7.42, 31.99], [-1.55, 4.01, 31.26], [-5.1, 4.18, 31.82], [-7.34, 9.34, 42.46], [2.31, 3.81, 42.7], [-6.4, 6.47, 42.06], [-9.19, 6.95, 41.87], [-11.01, 8.69, 40.21], [-8.17, 9.16, 39.89], [-9.64, 5.73, 39.44], [-6.77, 6.24, 39.26], [-8.38, 7.91, 37.49], [1.66, 2.4, 37.36], [-8.39, 11.06, 36.74], [-9.83, 5.55, 36.61], [-11.58, 7.18, 34.92], [-8.74, 7.64, 34.7], [1.36, 4.34, 33.96], [-8.82, 10.78, 33.84], [-8.9, 5.99, 32.38], [-11.67, 6.9, 32.15], [-8.81, 9.58, 31.21], [1.14, 4.07, 31.16]], "relaxed_positions_A": [[-8.61, 6.52, 8.43], [-6.45, 7.81, 7.7], [-6.45, 9.12, 10.01], [-8.6, 10.64, 10.13], [-8.61, 6.11, 12.28], [-6.45, 7.64, 12.22], [-6.46, 9.13, 14.4], [-8.61, 10.65, 14.4], [-8.61, 6.09, 16.55], [-6.46, 7.61, 16.55], [-6.46, 9.13, 18.71], [-8.61, 4.57, 18.71], [-8.61, 6.09, 20.86], [-6.46, 7.61, 20.86], [-6.46, 9.13, 23.01], [-8.61, 10.65, 23.01], [-8.5, 6.0, 25.26], [-6.44, 7.65, 25.2], [-6.38, 9.23, 27.34], [-8.59, 10.69, 27.22], [-9.02, 6.36, 29.8], [-6.49, 7.92, 29.6], [-4.3, 6.52, 8.43], [-2.15, 7.81, 7.7], [-2.14, 9.12, 10.01], [-8.6, 4.55, 10.13], [-4.3, 6.11, 12.28], [-2.15, 7.64, 12.22], [-2.15, 9.13, 14.4], [-8.61, 4.57, 14.4], [-4.3, 6.09, 16.55], [-2.15, 7.61, 16.55], [-6.46, 3.04, 18.71], [-4.3, 4.57, 18.71], [-4.3, 6.09, 20.86], [-2.15, 7.61, 20.86], [-2.15, 9.13, 23.01], [-8.61, 4.57, 23.01], [-4.35, 6.04, 25.19], [-2.25, 7.63, 25.19], [-2.18, 8.9, 27.51], [-8.54, 4.68, 27.62], [-4.51, 5.69, 29.66], [-2.05, 7.01, 29.54], [0.0, 0.43, 8.43], [-10.76, 7.81, 7.7], [-10.75, 9.12, 10.01], [0.01, 4.55, 10.13], [0.0, 0.02, 12.28], [-10.76, 7.64, 12.22], [2.15, 3.04, 14.4], [0.0, 4.57, 14.4], [-8.61, 12.18, 16.55], [-10.76, 7.61, 16.55], [2.15, 3.04, 18.71], [-8.61, 10.65, 18.71], [0.0, 0.0, 20.86], [-10.76, 7.61, 20.86], [2.15, 3.04, 23.01], [0.0, 4.57, 23.01], [-0.0, 0.05, 25.1], [-10.68, 7.51, 25.09], [2.17, 3.08, 27.09], [0.0, 4.52, 27.0], [-0.05, 0.15, 29.28], [-11.11, 8.24, 29.5], [0.0, 6.52, 8.43], [-2.15, 1.72, 7.7], [-2.14, 3.03, 10.01], [-4.3, 4.55, 10.13], [0.0, 6.11, 12.28], [-2.15, 1.55, 12.22], [-2.15, 3.04, 14.4], [-4.3, 4.57, 14.4], [0.0, 6.09, 16.55], [-2.15, 1.52, 16.55], [-2.15, 3.04, 18.71], [0.0, 4.57, 18.71], [0.0, 6.09, 20.86], [-2.15, 1.52, 20.86], [-2.15, 3.04, 23.01], [-4.3, 4.57, 23.01], [-0.06, 6.21, 25.05], [-2.16, 1.55, 25.17], [-2.16, 3.07, 27.33], [-4.41, 4.46, 27.33], [0.41, 5.69, 29.26], [-2.28, 1.63, 29.61], [-6.12, 3.3, 42.57], [-5.08, 9.94, 42.81], [-0.87, 6.52, 42.17], [-3.66, 7.0, 41.98], [-5.48, 8.73, 40.32], [-2.64, 9.21, 40.0], [-4.11, 5.78, 39.55], [-1.24, 6.28, 39.36], [-2.85, 7.96, 37.6], [-5.73, 8.53, 37.47], [-7.17, 5.02, 36.85], [-4.3, 5.59, 36.72], [-5.86, 7.22, 35.0], [-2.87, 7.86, 34.6], [-5.9, 10.21, 34.13], [-7.16, 4.44, 33.89], [-3.1, 6.43, 31.93], [-6.09, 6.81, 32.33], [-3.39, 9.4, 30.97], [-6.03, 9.94, 31.18], [-0.38, 3.3, 42.57], [-3.64, 3.85, 42.81], [-12.35, 6.52, 42.17], [2.08, 7.0, 41.98], [-4.05, 2.64, 40.32], [-1.2, 3.12, 40.0], [1.63, 5.78, 39.55], [-12.72, 6.28, 39.36], [-1.42, 1.87, 37.6], [-4.29, 2.44, 37.47], [-1.43, 5.02, 36.85], [1.44, 5.59, 36.72], [0.1, 7.27, 34.88], [-1.47, 1.65, 34.66], [-4.23, 4.34, 34.32], [-1.42, 5.02, 33.94], [2.92, 6.37, 31.71], [-0.14, 7.52, 31.99], [-1.57, 4.03, 31.36], [-5.07, 4.12, 31.83], [-7.55, 9.38, 42.57], [2.1, 3.85, 42.81], [-6.61, 6.52, 42.17], [-9.4, 7.0, 41.98], [-11.22, 8.73, 40.32], [-8.38, 9.21, 40.0], [-9.85, 5.78, 39.55], [-6.98, 6.28, 39.36], [-8.59, 7.96, 37.6], [1.45, 2.44, 37.47], [-8.61, 11.11, 36.85], [-10.04, 5.59, 36.72], [-11.63, 7.2, 34.96], [-8.8, 7.72, 34.78], [1.35, 4.34, 33.97], [-8.77, 10.87, 33.9], [-8.92, 5.96, 32.43], [-11.65, 6.89, 32.18], [-8.8, 9.58, 31.25], [1.27, 4.0, 31.17]], "largest_force_eV_per_A": 0.038}, "notes_on_the_results": {"warnings": ["r²SCAN all but closes InAs's gap, so its edges are less sure.", "The Fermi level has reached r²SCAN's own conduction band, whose carriers hold it back, so the barriers are less sure. The edges are read just behind the relaxed atoms.", "A negative barrier's size isn't reliable, since the edges were corrected after the charge had settled, and the k-mesh misses the band's extremum. It means that there is little or no barrier, and that the other is about the gap."]}, "run_times": ["structure search with the learned potential PET-MAD and D3 (148 atoms): 250 s on 16 vCPUs (AMD EPYC).", "r²SCAN+rVV10 potentials and edges of a bulk crystal in our DFT code (2 atoms): 4 s on 16 vCPUs (AMD EPYC).", "HSE06 band edges of a bulk crystal in our DFT code (2 atoms): 6 s on 16 vCPUs (AMD EPYC).", "r²SCAN+rVV10 relaxation of a slab in our DFT code, 3 runs (60 to 148 atoms): 108 to 878 s each on 16 vCPUs (AMD EPYC, Intel Xeon).", "r²SCAN+rVV10 single point of a slab in our DFT code, 3 runs (60 to 148 atoms): 64 to 431 s each on 16 vCPUs (AMD EPYC, Intel Xeon)."]}